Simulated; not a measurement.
{"series": "Adsorption of HCOOH on layered materials", "what_changes": "the material", "about": "These values are gathered from the members' own records, and the series may have further members that aren't given here. A pair of members is compared in the methods that have both. The methods disagree on it if two put it in opposite orders, each by more than any stated margin, and it's otherwise too close to tell if one is within that margin. Signs are counted likewise. A percentage is null where the mean size is within the margin. Agreement between methods doesn't show that they're right.", "quantities": [{"quantity": "adsorption energy, in eV", "methods_and_checks": ["Plane-wave PAW DFT, with one adsorbate in a periodic slab's cell. A learned potential proposed the poses, r²SCAN+rVV10 relaxed the best, and the other functionals took its lowest structure, which they relaxed again on metals and left as it was elsewhere, so another form may be lower in them. Each value is for the lowest structure found in which the adsorbate stays whole, counted from the clean slab and the free adsorbate, and is negative for binding. A member that reacted in every start, or in effect in its lowest structure, is missing. Reactions weren't searched for and no barrier was calculated, so a member with no remark on a lower product may be only metastable too. Members can also differ in their cell, as each one's coverage shows, and unlike surfaces in their slab's thickness and in how fully they're ended."], "members": [{"member": "a free sheet of graphene", "note": "0.8 per nm²; no bond to the surface", "r²SCAN+rVV10": -0.25, "rev-vdW-DF2": -0.22, "RPBE-D3": -0.23}, {"member": "a free monolayer of h-BN", "note": "0.7 per nm²; hydrogen-bonded; its class is unchecked against measurements", "r²SCAN+rVV10": -0.28, "rev-vdW-DF2": -0.25, "RPBE-D3": -0.25, "HSE06-D3": -0.26, "ωB97M-V": -0.28}, {"member": "a free monolayer of MoS₂", "note": "0.7 per nm²; hydrogen-bonded; its class is unchecked against measurements", "r²SCAN+rVV10": -0.24, "rev-vdW-DF2": -0.22, "RPBE-D3": -0.23, "HSE06-D3": -0.29, "ωB97M-V": -0.25}, {"member": "a free monolayer of WS₂", "note": "0.7 per nm²; hydrogen-bonded; its class is unchecked against measurements", "r²SCAN+rVV10": -0.24, "rev-vdW-DF2": -0.22, "RPBE-D3": -0.24, "HSE06-D3": -0.3, "ωB97M-V": -0.25}, {"member": "a free monolayer of WSe₂", "note": "0.7 per nm²; hydrogen-bonded; its class is unchecked against measurements", "r²SCAN+rVV10": -0.25, "rev-vdW-DF2": -0.21, "RPBE-D3": -0.24, "HSE06-D3": -0.3, "ωB97M-V": -0.25}], "agreement": {"margin": 0.05, "all methods": {"on_each_member's_sign": {"agree": 5, "disagree": 0}, "on_each_pair's_order": {"agree": 0, "disagree": 0, "too_close_to_tell": 10}}, "rev-vdW-DF2 against r²SCAN+rVV10": {"on_each_member's_sign": {"agree": 5, "disagree": 0}, "on_each_pair's_order": {"agree": 0, "disagree": 0, "too_close_to_tell": 10}, "mean_difference": 0.028, "mean_absolute_difference_as_percent_of_the_mean_size": 11.1, "mean_absolute_difference_in_changes_between_members_as_percent_of_their_mean_size": null}, "RPBE-D3 against r²SCAN+rVV10": {"on_each_member's_sign": {"agree": 5, "disagree": 0}, "on_each_pair's_order": {"agree": 0, "disagree": 0, "too_close_to_tell": 10}, "mean_difference": 0.014, "mean_absolute_difference_as_percent_of_the_mean_size": 5.6, "mean_absolute_difference_in_changes_between_members_as_percent_of_their_mean_size": null}, "HSE06-D3 against r²SCAN+rVV10": {"on_each_member's_sign": {"agree": 4, "disagree": 0}, "on_each_pair's_order": {"agree": 0, "disagree": 0, "too_close_to_tell": 6}, "mean_difference": -0.035, "mean_absolute_difference_as_percent_of_the_mean_size": 17.8, "mean_absolute_difference_in_changes_between_members_as_percent_of_their_mean_size": null}, "ωB97M-V against r²SCAN+rVV10": {"on_each_member's_sign": {"agree": 4, "disagree": 0}, "on_each_pair's_order": {"agree": 0, "disagree": 0, "too_close_to_tell": 6}, "mean_difference": -0.005, "mean_absolute_difference_as_percent_of_the_mean_size": 2.0, "mean_absolute_difference_in_changes_between_members_as_percent_of_their_mean_size": null}}}]}